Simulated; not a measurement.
{"formula": "Ca2TaN3", "space_group": "Cmce", "property": "elastic stiffness", "method": {"name": "r²SCAN, from the stresses under small strains with the atoms relaxed, at 0 K", "program": "dft", "known_error": "In our tests of r²SCAN on semiconductors and insulators without moments, the bulk modulus was typically 6% from the measured one (167 crystals), and the shear modulus 4%, mostly too high (57)."}, "notes": ["The values leave out spin–orbit coupling.", "The remaining notes are on the crystal's structure and ground state.", "The gap in r²SCAN is typically 20 to 30% too narrow, by our tests."], "caution": "Some of these results are doubtful; see the notes after them.", "values": {"bulk_modulus_GPa": null, "shear_modulus_GPa": null, "young_modulus_GPa": null, "poisson_ratio": null, "elastically_stable": null, "elastic_constants_GPa": null, "density_g_per_cm3": 5.37}, "structure": {"cell": {"a": 5.803, "b": 11.084, "c": 11.65}, "sites": [["Ca", "8f", 0, 0.0371, 0.1463], ["Ca", "8f", 0, 0.1274, 0.5794], ["Ta", "8f", 0, 0.2522, 0.3414], ["N", "8e", 0.25, 0.3197, 0.25], ["N", "8f", 0, 0.0793, 0.363], ["N", "8f", 0, 0.1578, 0.9794]], "relaxed_in": "r²SCAN", "starting_structure": "a guess, made by putting other elements into a known structure and scaling its cell"}, "ground_state": {"method": "r²SCAN", "program": "dft", "energy_above_hull_meV_per_atom": 108, "magnetic_order": "none"}, "notes_on_the_results": {"notes": ["A strain of about 1% moves atoms by up to 1.11 Å, and that cell ends about 19 meV per atom below the relaxed crystal. So the crystal is unstable, or only a small barrier keeps it from a lower structure, and there are no reliable elastic constants. Atoms of the site N1, counting that element's sites in the structure's order, move furthest, one of them roughly along [211], under the strain ε₃ = +1%, ε₆ = −1.5% (x along a and y in the plane of a and b).", "A linear fit to the stresses all the same gives, in GPa, C₁₁ = 124, C₁₂ = 65.3, C₁₃ = −0.3, C₂₂ = 55.2, C₂₃ = 42.9, C₃₃ = −308, C₄₄ = 53.9, C₅₅ = −67.6, C₆₆ = −171 (atoms relaxed under strains of about 1%, x along a and y in the plane of a and b). By those the crystal would be mechanically unstable, but such a fit can't show that it is. These numbers may be far off, and don't count as results.", "That fit includes the lower structure's stress, so its numbers aren't this crystal's.", "The remaining notes are on the crystal's structure and ground state.", "The crystal's relaxation moved far from the starting structure.", "The crystal lies 108 meV per atom above another structure of this formula, one built by analogy with a form of Mg₂TaN₃, in space group Cmc2_1."]}, "run_times": {"this_property": ["r²SCAN relaxation in a fixed cell for the elastic constants, 6 runs (24 atoms, 48 k-points): from 19 s (5 steps) to 1.9 min (11 steps) on 16 vCPUs (Intel Xeon), summing to 4.6 min."]}}